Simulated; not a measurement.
{"series": "Pairs of Sr on a site of Hf with a defect on a site of O in polar orthorhombic HfO2, at the charge 0", "what_changes": "the partner", "about": "These values are gathered from the members' own records, and the series may have further members that aren't given here. A pair of members is compared in the methods that have both. The methods disagree on it if two put it in opposite orders, each by more than any stated margin, and it's otherwise too close to tell if one is within that margin. Signs are counted likewise. A percentage is null where the mean size is within the margin. Agreement between methods doesn't show that they're right.", "quantities": [{"quantity": "the relaxation volume, in Å³", "methods_and_checks": ["Plane-wave PAW DFT, from supercells' stresses, with each method on its own lattice. Against measurements, and as a share of their mean size, HSE06 missed the volumes of 12 dopants in Si, Ge, GaAs and diamond by 20% on average, the pressure shifts of 16 levels in Si, Ge, GaAs and InP by 19%, and the traceless dipoles of 6 defects in Si and diamond by 26%, with every clear sign right. Most of those levels' shifts are largely the band's own. No other host was checked, and so no oxide or nitride."], "members": [{"member": "C on a site of O", "HSE06": 14.1, "DD-r²SCAN": 14.0, "r²SCAN": 14.5}, {"member": "N on a site of O", "HSE06": 16.3, "DD-r²SCAN": 15.9, "r²SCAN": 16.1}, {"member": "a vacancy of O", "HSE06": 9.2, "DD-r²SCAN": 8.8, "r²SCAN": 8.9}], "agreement": {"margin": 0.7, "all methods": {"on_each_member's_sign": {"agree": 3, "disagree": 0}, "on_each_pair's_order": {"agree": 3, "disagree": 0}}, "DD-r²SCAN against HSE06": {"on_each_member's_sign": {"agree": 3, "disagree": 0}, "on_each_pair's_order": {"agree": 3, "disagree": 0}, "mean_difference": -0.3, "mean_absolute_difference_as_percent_of_the_mean_size": 2.3, "mean_absolute_difference_in_changes_between_members_as_percent_of_their_mean_size": 4.2}, "r²SCAN against HSE06": {"on_each_member's_sign": {"agree": 3, "disagree": 0}, "on_each_pair's_order": {"agree": 3, "disagree": 0}, "mean_difference": -0.0333, "mean_absolute_difference_as_percent_of_the_mean_size": 2.3, "mean_absolute_difference_in_changes_between_members_as_percent_of_their_mean_size": 9.9}}}]}